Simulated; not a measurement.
{"formula": "BaPd8O16", "space_group": "Pc", "property": "band gap", "method": {"name": "HSE06, without phonons or spin–orbit coupling", "program": "dft", "known_error": "We have no test on such magnets, and in our tests on 44 magnetic insulators of 3d metals HSE06 missed the measured gap by 0.7 eV on average."}, "notes": ["Whether the gap is direct is left open, since the calculated cell is nearly 4 copies of a smaller one, whose bands it folds together.", "The remaining notes are on the crystal's structure and ground state.", "Without a U, r²SCAN can turn an insulating oxide or halide with moments into a metal.", "r²SCAN can give a metal moments that are too large, or that the real one lacks, and can choose the wrong order."], "caution": "Some of these results are doubtful; see the notes after them.", "structure": {"cell": {"a": 9.658, "b": 6.189, "c": 13.927, "beta": 131.74}, "sites": [["Ba", "2a", 0, 0.1283, 0], ["Pd", "2a", 0.1789, 0.1251, 0.3365], ["Pd", "2a", 0.18, 0.3756, 0.8336], ["Pd", "2a", 0.465, 0.3744, 0.6386], ["Pd", "2a", 0.471, 0.1248, 0.1416], ["Pd", "2a", 0.526, 0.1251, 0.8524], ["Pd", "2a", 0.5354, 0.3756, 0.3567], ["Pd", "2a", 0.8139, 0.1259, 0.6588], ["Pd", "2a", 0.814, 0.3751, 0.1611], ["O", "2a", 0.0637, 0.3696, 0.2063], ["O", "2a", 0.0653, 0.1206, 0.7069], ["O", "2a", 0.251, 0.3776, 0.4509], ["O", "2a", 0.2538, 0.1276, 0.953], ["O", "2a", 0.3459, 0.1209, 0.6572], ["O", "2a", 0.3528, 0.3716, 0.1622], ["O", "2a", 0.3993, 0.1266, 0.353], ["O", "2a", 0.4131, 0.3762, 0.8665], ["O", "2a", 0.5736, 0.1264, 0.6169], ["O", "2a", 0.5769, 0.3766, 0.1213], ["O", "2a", 0.652, 0.3654, 0.834], ["O", "2a", 0.6539, 0.1166, 0.3371], ["O", "2a", 0.7401, 0.1259, 0.0419], ["O", "2a", 0.7449, 0.3769, 0.5443], ["O", "2a", 0.9226, 0.1202, 0.2874], ["O", "2a", 0.9275, 0.371, 0.7879]], "relaxed_in": "r²SCAN", "starting_structure": "a guess, made by putting other elements into another crystal's structure, and relaxing or resizing it with learned potentials"}, "values": {"band_gap_eV": 0.14, "gap_type": null, "least_direct_gap_eV": null, "sizes_of_the_largest_moments_within_atomic_spheres_μB": {"Pd": 0.37, "O": 0.12}}, "ground_state": {"method": "r²SCAN", "program": "dft", "energy_above_hull_meV_per_atom": 0, "band_gap_eV": 0.0, "magnetic_order": "ferromagnetic"}, "notes_on_the_results": {"notes": ["HSE06 can hold up moments and open a false gap in a compound of a 4d or 5d metal that is really a metal, as many ruthenates and molybdates are.", "The remaining notes are on the crystal's structure and ground state.", "The crystal's relaxation began in space group P2/c with 50 atoms in the primitive cell, and didn't keep that symmetry.", "The ground state's Fermi level lies about 0.3 eV above a gap of about 0.5 eV, with 4 electrons between them for every 50 atoms."]}, "run_times": {"this_property": ["HSE06 single point with band energies, 3 runs (50 atoms, 12 k-points, spin-polarised): from 4.0 min (bands at 7 k-points) to 4.5 min (bands at 9 k-points) on 32 vCPUs (AMD EPYC), summing to 13 min.", "PBEsol+U single point, 6 runs (50 atoms, 6 k-points, spin-polarised): 42 s to 2.5 min each on 4 vCPUs (AMD EPYC), summing to 7.9 min.", "PBEsol+U search for the lowest filling of the orbitals (50 atoms, 6 k-points, spin-polarised, light settings): 3.5 min on 16 vCPUs (AMD EPYC).", "Together these used 8.3 vCPU-hours."]}}